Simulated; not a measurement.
{"formula": "RbCmSe4", "space_group": "P4/nbm", "property": "magnetic ground state among collinear orders", "method": {"name": "r²SCAN+rVV10", "program": "dft", "known_error": "On compounds of Ce, Yb and the actinides in our tests, it told rightly whether a magnet has a net moment or is an antiferromagnet in 29 of 41, and gave moments to 30 of 43 that have no magnetic order."}, "notes": ["The moments are spins alone, and a site's is that within a sphere whose radius is about 0.4 of its atom's shortest bond.", "The values with spin–orbit coupling rest on a further run, with no atom moved and the spins started along c. All the others leave it out.", "Nearly all the compounds of Cm from which the hull is built are copies of like elements' compounds, so a missing competing phase is likelier than usual."], "caution": "Some of these results are doubtful; see the notes after them.", "structure": {"origin_choice": 2, "cell": {"a": 6.319, "c": 8.538}, "sites": [["Rb", "2a", 0.25, 0.25, 0], ["Cm", "2b", 0.25, 0.25, 0.5], ["Se", "8m", 0.1157, 0.8843, 0.2955]], "relaxed_in": "r²SCAN+rVV10", "starting_structure": "a guess, made by putting other elements into another crystal's structure, with its cell estimated from like compounds, by learned potentials and a fit to DFT's volumes"}, "values": {"magnetic_order": "antiferromagnetic", "kind_of_order_is_decided_in_this_method": true, "net_moment_μB_per_formula_unit": 0.0, "site_moments_μB": {"Cm": [6.8, -6.8]}, "with_spin_orbit": {"sizes_of_spin_moments_μB": {"Cm": 6.63}}, "without_it_on_the_same_k_points": {"sizes_of_spin_moments_μB": {"Cm": 6.8}}, "list_of_orders": [{"order": "spins opposed in all of the Cm–Cm pairs at 4.47 Å, none at 6.32 Å and all at 8.54 Å", "energy_meV_per_magnetic_atom": -12.1}, {"order": "the ground state's order (spins opposed in all of the Cm–Cm pairs at 4.47 Å, none at 6.32 Å and none at 8.54 Å)", "energy_meV_per_magnetic_atom": -12.1}, {"order": "spins opposed in half of the Cm–Cm pairs at 4.47 Å, all at 6.32 Å and all at 8.54 Å", "energy_meV_per_magnetic_atom": -9.5}, {"order": "spins opposed in half of the Cm–Cm pairs at 4.47 Å, all at 6.32 Å and none at 8.54 Å", "energy_meV_per_magnetic_atom": -9.5}, {"order": "parallel spins", "energy_meV_per_magnetic_atom": 0}]}, "ground_state": {"method": "r²SCAN+rVV10", "program": "dft", "energy_above_hull_meV_per_atom": 0}, "notes_on_the_results": {"notes": ["By their coarse meshes of k-points, the list's energies can be several meV off.", "Spins are opposed in all of the Cm–Cm pairs at 4.47 Å and in none at 6.32 Å. The spins form alternating (100) layers, 3.2 Å apart.", "This is the lowest state found from eight collinear starts. The list's distances and energies, per Cm, are from rougher runs with fewer k-points, on the structure relaxed from parallel spins. With the full k-points, and relaxed only where that promised a gain, this state lies 12.1 meV per Cm below parallel spins. Relaxing this order promised next to no gain, so its structure is the one to which the parallel start relaxed. The list leaves out further states, from −8.6 up.", "At its size, the gap in r²SCAN+rVV10 is typically 20 to 40% too narrow, by our tests, and can be under half the real one."]}}